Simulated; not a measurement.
{"property": "local vibrational modes of a defect", "host": "zircon, ZrSiO₄", "formula": "ZrSiO4", "defect": "a vacancy of Zr paired with an interstitial H", "symbol": "v_Zr–H_i", "charge": "-3", "space_group_of_the_host": "I4_1/amd", "series": ["Local modes of an interstitial H paired with another defect, in zircon, ZrSiO₄", "Local modes of v_Zr–H_i in zircon, ZrSiO₄, by charge", "Local modes of v_Zr–H_i(-3) across hosts"], "method": "Every value is calculated by DFT, and not measured, in the plane-wave PAW program VASP 6.6.1, and is in the meta-GGA r²SCAN unless it's under another method's name. The cell has 96 sites, on the lattice of r²SCAN in our DFT code, with one mean-value k-point, a cutoff of 500 eV and the PAW files H_GW, O_GW_new, Si and Zr_sv_GW. Its charge has a uniform background, and its forces no correction for that. Each run began with a rough one in PBEsol, from neutral atoms, whose mismatch in charge can set off a BRMIX warning there. The form and spin that it starts from were the lowest at this charge in HSE06, in a search of many sites, shapes and spins in our DFT code, on an earlier build, in which this charge is stable for some Fermi levels. That leaves out states whose carrier spreads into the host's bands. Such a search misses a lower form in about 4% of cases. r²SCAN relaxed that start, and moved the light atom (H#1) by ±0.02 Å along three axes. The other force constants began as the perfect supercell's in r²SCAN, with guessed springs for new bonds. Those that a local mode needs were then calculated, by further moves along it, until at least 95% of it lay along calculated moves. That analysis is by our own code. To compare methods, the screened hybrid HSE06 and the GGAs PBEsol and RPBE were each set to relax the defect in that cell, and to move it there along the highest of those modes, up to three (only the highest of a degenerate set), allowing for a small change in their shape. All keep that one lattice. Each method's own would change its values. A stretch's anharmonic levels solve Schrödinger's equation on r²SCAN's curve along that mode alone. That leaves out its coupling to bends, rotation and the neighbours' own motion, which matters most for H between two atoms or in a strong hydrogen bond. There is no dispersion term, spin–orbit coupling, temperature or zero-point expansion of the lattice.", "lab_check": "For modes of H, r²SCAN passed a check against 43 measured lines, mostly stretches, in Si, Ge, III–V and II–VI compounds and oxides. Taking the anharmonic fundamental where one is given, it was 3.3% off on average and 12% at worst, and its changes between defects in one host were 15% off, with the right sign in all 61 that were over 3%. Ten of those stretches have only a harmonic value, which was 5% too high on average. With the same anharmonic shifts, HSE06 was about 4% off (mostly too high), PBEsol 6% (mostly too low) and RPBE 3%. Over both H and heavier atoms, 45 isotope shifts were 4.6% off. Most of the measured lines were read in abstracts, reviews and tables, and no mode in a gap of the host's bands was among them.", "known_error": "In 95 defects in oxides, nitrides and other crystals with wide gaps, a cell of about twice this size changed local modes by 0.5% on average and 2.6% at most, but for one that relaxed otherwise. A 2×2×2 k-mesh changed those of about 120 defects by 0.2% on average and 3% at most. Harder PAW files at 950 eV changed 115 defects' modes by 0.5% on average and 7% at most. Moving every atom changed three defects' by at most 0.2%. A mode near a band's edge can count as local in one cell and not in another, and one can be missed if it's weakly localised, above all in a gap, or if it lies mostly on a displaced neighbour. Under 1,000 cm⁻¹ HSE06's values, which come from its forces, are now and then rough. ", "definitions": "A local mode here lies outside the perfect crystal's phonon bands (over 1% above their top, or in a gap and 2.5% clear of them), and has at least 30% of its kinetic energy on the light atoms and their neighbours. The defect's other atoms may have modes of their own, which are given apart, and only where they were calculated and lie over 2% above the bands. The point group is that of the atoms within about 3 Å of the defect, to 0.05 Å. Modes that it makes degenerate are given as one, at their mean, since the cell's shape and its k-points can split them, and can lower the point group too. Wavenumbers are harmonic unless they're called anharmonic, and are for each element's commonest isotope. Whether a mode shows in infrared absorption or Raman scattering isn't calculated. A light atom's force constants and own wavenumbers are with every other atom held, along its three principal axes, and aren't lines of a spectrum. Its quartiles are those of the wavenumbers among which its kinetic energy along that axis is shared once all atoms move. Inside the host's bands these are rough, since they rest mostly on the perfect crystal's force constants, and are no sharp lines. A small v is a vacancy.", "structure_in_r²SCAN": {"shape": "One H lies between the sites, with 1 O at 0.98 Å. An 8-fold site of Zr is empty, 1.32 Å from the H.", "point_group": "C1", "atoms_Å": {"H#1": "0.000 0.000 0.000", "O#2": "-0.272 0.931 -0.097", "O#3": "0.990 -1.091 1.568"}, "largest_force_left_eV/Å": 0.007}, "electrons_in_r²SCAN": {"net_spin_μB": 0, "least_gap_within_one_spin_at_the_k_point_eV": 4.87, "energies_of_other_net_spins_above_it_unrelaxed_eV": {"2 μB": 5.02}}, "top_of_the_host's_phonon_bands_in_r²SCAN": "1104 cm⁻¹, from the force constants of a perfect cell of 180 sites. Those lack the long-range field of the longest longitudinal optical waves, which may lie higher, or in a gap. Without that field a gap among the optical bands can also close, and a mode in it then isn't listed.", "local_modes": [{"r²SCAN_wavenumber_cm⁻¹": 3573, "degeneracy": 1, "lies": "224% above the host's phonon bands", "motion": "It mainly stretches O#2–H#1.", "shares_of_its_kinetic_energy": {"H#1": 0.94, "O#2": 0.06}, "moves_for_a_longest_of_1": {"H#1": "0.26 -0.96 0.09", "O#2": "-0.02 0.06 0.00"}, "changes_of_bonds_with_those_moves": {"H#1–O#2": 1.06}, "direction_of_H#1's_move": "85° from the c axis", "isotopes_in_r²SCAN": [{"change": "D in place of H at H#1", "wavenumber_cm⁻¹": 2605, "shift_cm⁻¹": -968.0, "ratio_of_H's_to_D's": 1.372}, {"change": "¹⁸O in place of ¹⁶O at O#2", "wavenumber_cm⁻¹": 3561, "shift_cm⁻¹": -12.0}], "anharmonic_in_r²SCAN": {"fundamental_cm⁻¹": 3380, "change_from_the_harmonic_%": -5.4, "first_overtone_cm⁻¹": 6556, "fundamental_with_D_cm⁻¹": 2503, "ratio_of_H's_to_D's": 1.35, "change_in_O#2–H#1_in_Å_and_energy_in_eV": ["-0.254 2.897", "-0.127 0.495", "0.000 0.000", "0.127 0.267", "0.254 0.806", "0.381 1.386", "0.508 1.901"], "notes": ["Of the terms that are left out, the neighbours' giving way to its mean pull would by itself lower it by roughly 1%."]}, "by_method_cm⁻¹": {"r²SCAN": 3573, "HSE06": 3642, "PBEsol": 3339, "RPBE": 3472}, "methods'_range_as_%_of_their_mean": 8.7}], "light_atoms_in_r²SCAN": [{"atom": "H#1", "neighbours_Å": {"O#2": 0.975}, "nearest_N_O_or_F_that_it_faces": "O#3, at 2.15 Å from it and 2.91 Å from O#2, with an angle of 133° at the H", "principal_axes": [{"axis": "-0.26 0.96 -0.09", "force_constant_eV/Å²": 44.5, "own_wavenumber_cm⁻¹": 3467, "quartiles_cm⁻¹": [3570, 3570, 3570]}, {"axis": "0.05 0.10 0.99", "force_constant_eV/Å²": 2.73, "own_wavenumber_cm⁻¹": 857, "quartiles_cm⁻¹": [880, 910, 930]}, {"axis": "0.96 0.25 -0.08", "force_constant_eV/Å²": 0.71, "own_wavenumber_cm⁻¹": 437, "quartiles_cm⁻¹": [330, 440, 490]}], "harmonic_zero_point_energy_saved_by_D_meV": 83}], "bonds_by_method_Å": {"H#1–O#2": {"r²SCAN": 0.975, "HSE06": 0.971, "PBEsol": 0.994, "RPBE": 0.982}, "H#1···O#3": {"r²SCAN": 2.151, "HSE06": 2.156, "PBEsol": 2.067, "RPBE": 2.086}}, "host_crystal": {"primitive_cell_Å": ["3.3114 3.3114 2.9940", "-3.3114 -3.3114 2.9940", "3.3114 -3.3114 -2.9940"], "supercell_matrices": {"96 sites": [[2, 0, 0], [0, 2, 0], [0, 0, 2]]}}, "run_times": ["r²SCAN relaxation, force constants and local modes, in VASP, in the small cell (96 atoms): 3,929 s on 16 vCPUs (AMD EPYC).", "HSE06 relaxation and displacements, in VASP, in the small cell (96 atoms): 2,888 s on 32 vCPUs (AMD EPYC).", "PBEsol relaxation and displacements, in VASP, in the small cell (96 atoms): 441 s on 16 vCPUs (AMD EPYC).", "RPBE relaxation and displacements, in VASP, in the small cell (96 atoms): 738 s on 16 vCPUs (AMD EPYC).", "r²SCAN single point at another spin, in VASP, in the small cell (96 atoms): 519 s on 16 vCPUs (Intel Xeon)."]}